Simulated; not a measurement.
{"series": "Ordered monolayers: R = 1H,1H,2H,2H-perfluorodecyl; bare wurtzite ZnO(10-10); 2.39 molecules per nm²", "what_changes": "the head", "about": "These values are gathered from the members' own records, and the series may have further members that aren't given here. A pair of members is compared in the methods that have both. The methods disagree on it if two put it in opposite orders, each by more than any stated margin, and it's otherwise too close to tell if one is within that margin. Signs are counted likewise. A percentage is null where the mean size is within the margin. Agreement between methods doesn't show that they're right.", "quantities": [{"quantity": "the energy of the equation, per molecule, in eV", "methods_and_checks": ["Plane-wave PAW DFT in VASP 6.6.1, at 0 K with no vibrations. rev-vdW-DF2 relaxed the structures, and r²SCAN+rVV10, optB88-vdW and BEEF-vdW are single points on those. These calculations missed our marks against measured monolayers, as their changes of work function are off by 69 to 87%, mostly too negative, and their energies are unchecked. A second, harder search of 55 random layers found a packing over 0.1 eV lower for 3 of them, by up to 0.3 eV (16%). It moved their changes of work function, which depend strongly on the packing, by about 0.14 eV (12%) on average, and by up to 1.6 eV."], "members": [{"member": "R–COOH → RCOO* + H*", "rev-vdW-DF2": -3.01, "r²SCAN+rVV10": -3.42, "optB88-vdW": -3.62, "BEEF-vdW": -2.94}, {"member": "R–NH₂ → RNH₂*", "rev-vdW-DF2": -2.19, "r²SCAN+rVV10": -2.48, "optB88-vdW": -2.7, "BEEF-vdW": -2.01}, {"member": "R–OH → RO* + H*", "note": "Protons moved as it relaxed. In each cell the molecules have given 1 to the face, where by the equation they give 2. The values are of the relaxed structure.", "rev-vdW-DF2": -1.96, "r²SCAN+rVV10": -2.24, "optB88-vdW": -2.49, "BEEF-vdW": -1.92}, {"member": "R–PO(OH)₂ → RPO₃H* + H*", "rev-vdW-DF2": -3.93, "r²SCAN+rVV10": -4.35, "optB88-vdW": -4.5, "BEEF-vdW": -3.76}, {"member": "R–SH → RS* + H*", "rev-vdW-DF2": -2.57, "r²SCAN+rVV10": -2.89, "optB88-vdW": -3.11, "BEEF-vdW": -2.56}, {"member": "R–SO₃H → RSO₃* + H*", "rev-vdW-DF2": -3.3, "r²SCAN+rVV10": -3.75, "optB88-vdW": -3.88, "BEEF-vdW": -3.3}], "agreement": {"margin": 0.1, "all methods": {"on_each_member's_sign": {"agree": 6, "disagree": 0}, "on_each_pair's_order": {"agree": 14, "disagree": 0, "too_close_to_tell": 1}}, "r²SCAN+rVV10 against rev-vdW-DF2": {"on_each_member's_sign": {"agree": 6, "disagree": 0}, "on_each_pair's_order": {"agree": 15, "disagree": 0}, "mean_difference": -0.362, "mean_absolute_difference_as_percent_of_the_mean_size": 12.8, "mean_absolute_difference_in_changes_between_members_as_percent_of_their_mean_size": 9.8}, "optB88-vdW against rev-vdW-DF2": {"on_each_member's_sign": {"agree": 6, "disagree": 0}, "on_each_pair's_order": {"agree": 15, "disagree": 0}, "mean_difference": -0.557, "mean_absolute_difference_as_percent_of_the_mean_size": 19.7, "mean_absolute_difference_in_changes_between_members_as_percent_of_their_mean_size": 5.0}, "BEEF-vdW against rev-vdW-DF2": {"on_each_member's_sign": {"agree": 6, "disagree": 0}, "on_each_pair's_order": {"agree": 14, "disagree": 0, "too_close_to_tell": 1}, "mean_difference": 0.0783, "mean_absolute_difference_as_percent_of_the_mean_size": 2.8, "mean_absolute_difference_in_changes_between_members_as_percent_of_their_mean_size": 10.4}}}, {"quantity": "the change of work function, in eV", "methods_and_checks": ["Plane-wave PAW DFT in VASP 6.6.1, at 0 K with no vibrations. rev-vdW-DF2 relaxed the structures, and r²SCAN+rVV10, optB88-vdW and BEEF-vdW are single points on those. These calculations missed our marks against measured monolayers, as their changes of work function are off by 69 to 87%, mostly too negative, and their energies are unchecked. A second, harder search of 55 random layers found a packing over 0.1 eV lower for 3 of them, by up to 0.3 eV (16%). It moved their changes of work function, which depend strongly on the packing, by about 0.14 eV (12%) on average, and by up to 1.6 eV."], "members": [{"member": "R–COOH → RCOO* + H*", "rev-vdW-DF2": 0.11, "r²SCAN+rVV10": 0.16, "optB88-vdW": 0.11, "BEEF-vdW": 0.19}, {"member": "R–NH₂ → RNH₂*", "rev-vdW-DF2": -1.17, "r²SCAN+rVV10": -1.15, "optB88-vdW": -1.18, "BEEF-vdW": -1.13}, {"member": "R–OH → RO* + H*", "note": "Protons moved as it relaxed. In each cell the molecules have given 1 to the face, where by the equation they give 2. The values are of the relaxed structure.", "rev-vdW-DF2": 0.02, "r²SCAN+rVV10": 0.05, "optB88-vdW": 0.02, "BEEF-vdW": 0.07}, {"member": "R–PO(OH)₂ → RPO₃H* + H*", "rev-vdW-DF2": 0.19, "r²SCAN+rVV10": 0.28, "optB88-vdW": 0.2, "BEEF-vdW": 0.3}, {"member": "R–SH → RS* + H*", "rev-vdW-DF2": -0.28, "r²SCAN+rVV10": -0.21, "optB88-vdW": -0.27, "BEEF-vdW": -0.19}, {"member": "R–SO₃H → RSO₃* + H*", "rev-vdW-DF2": 0.59, "r²SCAN+rVV10": 0.67, "optB88-vdW": 0.6, "BEEF-vdW": 0.69}], "agreement": {"margin": 0.3, "all methods": {"on_each_member's_sign": {"agree": 2, "disagree": 0, "too_close_to_tell": 4}, "on_each_pair's_order": {"agree": 11, "disagree": 0, "too_close_to_tell": 4}}, "r²SCAN+rVV10 against rev-vdW-DF2": {"on_each_member's_sign": {"agree": 2, "disagree": 0, "too_close_to_tell": 4}, "on_each_pair's_order": {"agree": 11, "disagree": 0, "too_close_to_tell": 4}, "mean_difference": 0.0567, "mean_absolute_difference_as_percent_of_the_mean_size": 14.4, "mean_absolute_difference_in_changes_between_members_as_percent_of_their_mean_size": 5.0}, "optB88-vdW against rev-vdW-DF2": {"on_each_member's_sign": {"agree": 2, "disagree": 0, "too_close_to_tell": 4}, "on_each_pair's_order": {"agree": 11, "disagree": 0, "too_close_to_tell": 4}, "mean_difference": 0.00333, "mean_absolute_difference_as_percent_of_the_mean_size": 1.7, "mean_absolute_difference_in_changes_between_members_as_percent_of_their_mean_size": 1.4}, "BEEF-vdW against rev-vdW-DF2": {"on_each_member's_sign": {"agree": 2, "disagree": 0, "too_close_to_tell": 4}, "on_each_pair's_order": {"agree": 11, "disagree": 0, "too_close_to_tell": 4}, "mean_difference": 0.0783, "mean_absolute_difference_as_percent_of_the_mean_size": 19.9, "mean_absolute_difference_in_changes_between_members_as_percent_of_their_mean_size": 5.0}}}]}